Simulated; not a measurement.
{"material": "Fm-3m NiSi₂(111) on Pnma SrIn₂O₄(100)", "family": "metals on semiconductors and insulators", "design": {"substrate": "SrIn2O4", "film": "NiSi2", "fit": 1}, "method": "One abrupt interface between two stoichiometric slabs in vacuum, at 0 K, with the film strained to the substrate. Indices are on the axes of each space group's standard setting. Each crystal was relaxed beforehand in r²SCAN+rVV10 in VASP. The learned potential PET-MAD ranked its faces and endings, and with D3 chose the arrangement, and but for magnetic metals and some other magnets set the film's thinning and inner displacements and each slab's far face, which DFT holds as they are. r²SCAN+rVV10 in our DFT code (PAW, 480 eV, dipole correction) relaxed up to 6 Å on each side of the interface, and the same atoms of each slab alone, for up to three pairs of endings. The values are those of the pair with the highest work of separation less the cost of its two cuts, which is the potential's less what the bare slabs gain in DFT. Band edges are those of the unstrained bulk crystals in HSE06, plus any spin–orbit shift from r²SCAN in VASP, lined up by the atoms' potentials in each slab's middle, and followed to the interface along any field there.", "check_against_measurements": {"summary": "The barriers were compared with published measurements on 249 pairs, whatever face was measured and with a pair's two barriers related by its measured gap, and were 0.45 eV off for electrons and 0.53 for holes (root mean square), with the largest misses on wide gaps. Their differences between two substrates under one metal beat predicting none, though for electrons only narrowly without the gaps of over 5 eV, but those between two metals on one substrate didn't: they were 0.44 eV off against 0.38, though 70% of those measured at 0.2 eV or more had the right sign. The works were compared with those of 62 pairs, mostly from liquid drops on ceramics or glass and then raised by 28% (the median by which the solid metals' calculated surface energies exceed their liquids' measured surface tensions), and were 0.76 J/m² too high on average, most of all on nitrides, SiC and diamond, and their differences were worse than predicting none (1.04 against 0.54 J/m²). The dipole is unchecked. Where two metals' barriers were calculated to differ by 0.65 eV or more, the measured difference was typically a third of that, so a ranking of metals is the calculation's, and may not hold in real contacts. The 25 electron barriers that were calculated at 0.6 eV or less, with 1.5 eV or more for holes, were 0.5 eV too low on average. About a fifth of the library was added after this comparison: most of its magnets, ordered alloys and semimetals, every crystal of over 24 atoms, and those with Pr, Nd or a noble gas. Eleven electron barriers with those metals, seven of them Cr's, were then 0.77 eV off, or 0.43 without Cr on BN, which was 2.2 eV too low. Three more were stopped unfinished.", "properties": {"electron barrier": {"bar": "missed, with an error in a change of substrate of 0.63 eV, against a bar of 0.40 and 1.31 for predicting no change", "least_change_taken_as_resolved": "0.65 eV"}, "hole barrier": {"bar": "missed, with an error in a change of substrate of 0.80 eV, against a bar of 0.40 and 1.71 for predicting no change", "least_change_taken_as_resolved": "0.8 eV"}}, "failed": {"a barrier's change between two metals on one substrate": "an error of 0.44 eV, against a bar of 0.40 and 0.38 for predicting no change", "work of separation": "an error in a change of 1.04 J/m², against a bar of 0.45 and 0.54 for predicting no change"}}, "known_limit": "Against measurements of liquid metals on crystals with a gap, this method's works of separation did worse than predicting no change. They are those of ideal, clean faces, and can be many times the measured ones, above all on diamond, SiC and nitrides.", "warnings": ["Only those faces of SrIn₂O₄ that have small cells were tried, so it may have one of lower energy.", "Nothing tests how far the two crystals would react in time, or whether this interface could be grown. Other faces, endings or oxygen contents can give very different values."], "caution": "Some of these results are doubtful; see the notes after them.", "substrate": {"formula": "SrIn2O4", "space_group": "Pnma", "lattice_lengths_A": [9.829, 3.275, 11.516], "face": "(100)", "cells_in_the_ending": 1, "outer_planes_before_relaxing": "O, In₂O at 0.4 Å, O at 1.0 Å, O at 1.4 Å", "on_the_relaxed_bare_face": "each element's outermost atom lies at a depth of 0.0 Å for O, 0.4 Å for In and 3.5 Å for Sr", "hse06_gap_eV": 3.49, "r2scan_rvv10_gap_without_spin_orbit_coupling_eV": 2.58, "spin_orbit_coupling_included": true, "bare_ionisation_energy_eV": 7.34, "bare_electron_affinity_eV": 3.85}, "film": {"formula": "NiSi2", "space_group": "Fm-3m", "lattice_lengths_A": [5.375, 5.375, 5.375], "face": "(111)", "cells_in_the_ending": 1, "outer_planes_before_relaxing": "Si, Ni at 0.8 Å, Si at 1.6 Å", "on_the_relaxed_bare_face": "each element's outermost atom lies at a depth of 0.0 Å for Si and 0.7 Å for Ni", "note": "The lattice lengths are the unstrained crystal's, and the bare levels the strained film's.", "bare_work_function_eV": 4.66}, "fit": "6 cells of NiSi₂(111) on 2 of SrIn₂O₄(100), with [1-21] along [010], in 75.4 Å² and 184 atoms; the film is strained by +1.0% and −0.5% in the plane and +0.0% along its normal", "values": {"electron_barrier_eV": 0.04, "hole_barrier_eV": 3.44, "work_of_separation_J_per_m2": 2.26, "shortest_distance_across_A": 1.64, "interface_dipole_eV": 0.76}, "standard_errors": {"electron_barrier_eV": 0.2, "hole_barrier_eV": 0.2, "interface_dipole_eV": 0.2}, "definitions": {"electron_barrier_eV": "The substrate's conduction edge less the Fermi level.", "hole_barrier_eV": "The Fermi level less the substrate's valence edge.", "work_of_separation_J_per_m2": "The energy to part the interface into two relaxed slabs, with the film still strained.", "shortest_distance_across_A": "The shortest distance between an atom of the substrate and one of the film.", "interface_dipole_eV": "How far joining raises the film's levels against the substrate's, from where a common vacuum level puts them.", "standard_errors": "Rough allowances for tied endings, a field in a slab, charge in r²SCAN's bands or a semimetal's gap on the k-mesh. They aren't statistical, and leave out the method's own error."}, "search": ["the learned potential PET-MAD, with D3's dispersion, relaxed 30 placings of 3 pairs of endings, and has a work of separation of 2.35 J/m² for this one", "SrIn₂O₄ ends, before relaxing and in one cell of its face, in O, In₂O at 0.4 Å, O at 1.0 Å, O at 1.4 Å", "NiSi₂ ends, before relaxing and in one cell of its face, in Si, Ni at 0.8 Å, Si at 1.6 Å"], "other_endings": ["in the same DFT with SrIn₂O₄ ending in O, Sr₂ at 0.4 Å, O at 0.8 Å, O at 1.7 Å, which ranks 0.64 J/m² behind: electron barrier 0.16 eV, hole barrier 3.33 eV, dipole +2.90 eV and work of separation 1.61 J/m², with a bare ionisation energy of 5.09 eV for SrIn₂O₄ and Si–O nearest across (its joined cell's furthest atom, of O, moved 1.56 Å; less sure, for charge in r²SCAN's own bands, states deep in a bare slab's gap, a rearranged joined cell and the start of a reaction or of mixing)", "in the same DFT with SrIn₂O₄ ending in Sr, O at 0.4 Å, O at 1.2 Å, In₂O at 1.6 Å (the cut goes through a plane of Sr₂, and leaves it partly filled, with Sr), which ranks 1.26 J/m² behind: electron barrier 0.52 eV, hole barrier 2.97 eV, dipole +2.17 eV and work of separation 0.86 J/m², with a bare ionisation energy of 5.46 eV for SrIn₂O₄ and Si–O nearest across (its joined cell's furthest atom, of O, moved 0.61 Å)"], "bonding": "shortest distance across 1.64 Å (Si–O, the film's atom first); contacts within 1.17 times their covalent radii and 0.7 Å of both atoms' shortest: Si–O 5.3 per nm² at 1.64–1.70 Å, Si–In 2.7 per nm² at 2.50–2.51 Å, Ni–In 2.7 per nm² at 2.59–2.65 Å", "structure": {"cell_A": [[6.55, 0.0, 0.0], [0.0, 11.516, 0.0], [0.0, 0.0, 44.8]], "symbols": "O Sr Sr O O In O In O O In O In O O Sr Sr O O In O In O O In O In O O Sr Sr O O In O In O O In O In O O Sr Sr O O In O In O O In O In O O Sr Sr O O In O In O O In O In O O Sr Sr O O In O In O O In O In O O Sr Sr O O In O In O O In O In O O Sr Sr O O In O In O O In O In O Si Ni Si Si Ni Si Si Ni Si Si Ni Si Si Ni Si Si Ni Si Si Ni Si Si Ni Si Si Ni Si Si Ni Si Si Ni Si Si Ni Si Si Ni Si Si Ni Si Si Ni Si Si Ni Si Si Ni Si Si Ni Si Si Ni Si Si Ni Si Si Ni Si Si Ni Si Si Ni Si Si Ni Si", "substrate_atoms": 112, "positions_from_the_learned_potential_A": [[2.46, 7.84, 6.9], [0.82, 9.39, 7.11], [2.46, 3.89, 7.4], [0.82, 2.05, 7.63], [0.82, 5.4, 8.36], [2.45, 6.97, 8.76], [2.46, 10.64, 8.69], [2.46, 1.25, 8.88], [0.82, 8.21, 9.49], [2.46, 3.24, 9.86], [0.82, 10.22, 10.25], [0.82, 0.82, 10.37], [0.82, 4.53, 10.41], [2.46, 5.98, 10.75], [2.46, 9.62, 11.62], [0.82, 7.52, 11.98], [2.46, 1.76, 12.09], [0.82, 3.83, 12.46], [0.82, 0.24, 13.3], [2.46, 10.29, 13.7], [2.46, 6.62, 13.7], [2.46, 4.48, 13.81], [0.82, 9.01, 14.27], [2.46, 2.5, 14.71], [0.82, 7.04, 15.18], [0.82, 4.9, 15.29], [0.82, 1.22, 15.29], [2.46, 11.28, 15.69], [2.46, 7.68, 16.53], [0.82, 9.76, 16.89], [2.46, 4.0, 17.01], [0.82, 1.93, 17.38], [0.82, 5.52, 18.21], [2.46, 6.98, 18.61], [2.46, 10.66, 18.61], [2.46, 1.28, 18.72], [0.82, 8.26, 19.19], [2.46, 3.25, 19.63], [0.82, 10.24, 20.1], [0.82, 0.86, 20.2], [0.82, 4.53, 20.21], [2.47, 6.0, 20.62], [2.45, 9.59, 21.41], [0.83, 7.46, 21.78], [2.45, 1.74, 21.88], [0.88, 3.97, 22.35], [0.79, 0.17, 23.2], [2.43, 10.2, 23.5], [2.58, 6.58, 23.68], [2.53, 4.46, 23.73], [0.73, 8.9, 23.74], [2.44, 2.44, 24.22], [0.83, 7.35, 25.1], [1.27, 5.05, 25.46], [0.84, 1.19, 25.06], [1.97, 10.54, 25.59], [5.73, 7.84, 6.9], [4.09, 9.39, 7.11], [5.73, 3.89, 7.4], [4.09, 2.05, 7.63], [4.09, 5.4, 8.36], [5.73, 6.97, 8.76], [5.73, 10.64, 8.69], [5.73, 1.25, 8.88], [4.09, 8.21, 9.49], [5.73, 3.24, 9.86], [4.09, 10.22, 10.25], [4.09, 0.82, 10.37], [4.09, 4.53, 10.41], [5.73, 5.98, 10.75], [5.73, 9.62, 11.62], [4.09, 7.52, 11.98], [5.73, 1.76, 12.09], [4.09, 3.83, 12.46], [4.09, 0.24, 13.3], [5.73, 10.29, 13.7], [5.73, 6.62, 13.7], [5.73, 4.48, 13.81], [4.09, 9.01, 14.27], [5.73, 2.5, 14.71], [4.09, 7.04, 15.18], [4.09, 4.9, 15.29], [4.09, 1.22, 15.29], [5.73, 11.28, 15.69], [5.73, 7.68, 16.53], [4.09, 9.76, 16.89], [5.73, 4.0, 17.01], [4.09, 1.93, 17.38], [4.09, 5.52, 18.21], [5.73, 6.98, 18.61], [5.73, 10.66, 18.61], [5.73, 1.28, 18.72], [4.09, 8.26, 19.19], [5.73, 3.25, 19.63], [4.09, 10.24, 20.1], [4.09, 0.86, 20.2], [4.09, 4.53, 20.21], [5.74, 6.0, 20.62], [5.71, 9.65, 21.42], [4.12, 7.51, 21.74], [5.72, 1.72, 21.88], [4.15, 3.94, 22.36], [4.01, 0.24, 23.29], [5.67, 10.29, 23.52], [5.83, 6.49, 23.74], [5.82, 4.4, 23.71], [4.1, 8.93, 23.81], [5.83, 2.37, 24.27], [4.15, 7.16, 24.96], [4.48, 4.5, 25.43], [4.09, 1.55, 25.13], [5.51, 11.31, 25.59], [6.0, 9.53, 37.9], [3.81, 9.53, 37.14], [4.89, 11.45, 36.42], [3.82, 9.53, 34.85], [4.9, 11.45, 34.06], [5.98, 9.53, 33.31], [4.92, 11.42, 31.77], [6.01, 9.48, 31.01], [3.81, 9.52, 30.29], [6.09, 9.48, 28.63], [3.87, 9.57, 28.06], [5.06, 11.32, 27.19], [6.0, 1.86, 37.9], [3.81, 1.85, 37.14], [4.89, 3.77, 36.42], [3.82, 1.85, 34.85], [4.9, 3.77, 34.06], [5.98, 1.85, 33.31], [4.9, 3.79, 31.74], [5.96, 1.84, 31.03], [3.82, 1.86, 30.16], [5.98, 1.79, 28.69], [3.85, 1.85, 27.76], [4.78, 3.92, 26.97], [2.73, 11.45, 37.9], [0.54, 11.45, 37.14], [1.62, 1.85, 36.42], [0.54, 11.45, 34.85], [1.63, 1.85, 34.06], [2.71, 11.45, 33.31], [1.63, 1.86, 31.75], [2.74, 11.47, 31.02], [0.53, 11.44, 30.38], [2.79, 11.48, 28.68], [0.58, 11.4, 28.21], [1.55, 1.83, 27.36], [6.0, 5.69, 37.9], [3.81, 5.69, 37.14], [4.89, 7.61, 36.42], [3.82, 5.69, 34.85], [4.9, 7.61, 34.06], [5.98, 5.69, 33.31], [4.89, 7.6, 31.75], [5.99, 5.72, 30.95], [3.77, 5.7, 30.26], [5.94, 5.71, 28.56], [3.67, 5.7, 28.03], [4.86, 7.64, 27.29], [2.73, 3.77, 37.9], [0.54, 3.77, 37.14], [1.62, 5.69, 36.42], [0.54, 3.77, 34.85], [1.63, 5.69, 34.06], [2.71, 3.77, 33.31], [1.62, 5.67, 31.74], [2.71, 3.75, 30.97], [0.49, 3.76, 30.26], [2.68, 3.74, 28.59], [0.37, 3.73, 28.03], [1.53, 5.45, 27.06], [2.73, 7.61, 37.9], [0.54, 7.61, 37.14], [1.62, 9.53, 36.42], [0.54, 7.61, 34.85], [1.63, 9.53, 34.06], [2.71, 7.61, 33.31], [1.64, 9.53, 31.76], [2.69, 7.61, 31.01], [0.54, 7.6, 30.11], [2.72, 7.67, 28.66], [0.62, 7.61, 27.69], [1.82, 9.79, 27.03]], "relaxed_positions_A": [[2.46, 7.84, 6.9], [0.82, 9.39, 7.11], [2.46, 3.89, 7.4], [0.82, 2.05, 7.63], [0.82, 5.4, 8.36], [2.45, 6.97, 8.76], [2.46, 10.64, 8.69], [2.46, 1.25, 8.88], [0.82, 8.21, 9.49], [2.46, 3.24, 9.86], [0.82, 10.22, 10.25], [0.82, 0.82, 10.37], [0.82, 4.53, 10.41], [2.46, 5.98, 10.75], [2.46, 9.62, 11.62], [0.82, 7.52, 11.98], [2.46, 1.76, 12.09], [0.82, 3.83, 12.46], [0.82, 0.24, 13.3], [2.46, 10.29, 13.7], [2.46, 6.62, 13.7], [2.46, 4.48, 13.81], [0.82, 9.01, 14.27], [2.46, 2.5, 14.71], [0.82, 7.04, 15.18], [0.82, 4.9, 15.29], [0.82, 1.22, 15.29], [2.46, 11.28, 15.69], [2.46, 7.68, 16.53], [0.82, 9.76, 16.89], [2.46, 4.0, 17.01], [0.82, 1.93, 17.38], [0.82, 5.52, 18.21], [2.46, 6.98, 18.61], [2.46, 10.66, 18.61], [2.46, 1.28, 18.72], [0.82, 8.26, 19.19], [2.46, 3.25, 19.63], [0.82, 10.24, 20.1], [0.82, 0.86, 20.2], [0.82, 4.53, 20.21], [2.47, 6.0, 20.59], [2.45, 9.59, 21.39], [0.83, 7.45, 21.78], [2.44, 1.75, 21.9], [0.88, 3.97, 22.35], [0.78, 0.17, 23.19], [2.41, 10.21, 23.5], [2.57, 6.58, 23.64], [2.54, 4.46, 23.76], [0.72, 8.9, 23.72], [2.41, 2.44, 24.23], [0.81, 7.35, 25.09], [1.25, 5.1, 25.45], [0.81, 1.18, 25.07], [1.97, 10.52, 25.59], [5.73, 7.84, 6.9], [4.09, 9.39, 7.11], [5.73, 3.89, 7.4], [4.09, 2.05, 7.63], [4.09, 5.4, 8.36], [5.73, 6.97, 8.76], [5.73, 10.64, 8.69], [5.73, 1.25, 8.88], [4.09, 8.21, 9.49], [5.73, 3.24, 9.86], [4.09, 10.22, 10.25], [4.09, 0.82, 10.37], [4.09, 4.53, 10.41], [5.73, 5.98, 10.75], [5.73, 9.62, 11.62], [4.09, 7.52, 11.98], [5.73, 1.76, 12.09], [4.09, 3.83, 12.46], [4.09, 0.24, 13.3], [5.73, 10.29, 13.7], [5.73, 6.62, 13.7], [5.73, 4.48, 13.81], [4.09, 9.01, 14.27], [5.73, 2.5, 14.71], [4.09, 7.04, 15.18], [4.09, 4.9, 15.29], [4.09, 1.22, 15.29], [5.73, 11.28, 15.69], [5.73, 7.68, 16.53], [4.09, 9.76, 16.89], [5.73, 4.0, 17.01], [4.09, 1.93, 17.38], [4.09, 5.52, 18.21], [5.73, 6.98, 18.61], [5.73, 10.66, 18.61], [5.73, 1.28, 18.72], [4.09, 8.26, 19.19], [5.73, 3.25, 19.63], [4.09, 10.24, 20.1], [4.09, 0.86, 20.2], [4.09, 4.53, 20.21], [5.74, 5.99, 20.6], [5.71, 9.65, 21.4], [4.12, 7.5, 21.75], [5.71, 1.73, 21.9], [4.15, 3.93, 22.35], [3.99, 0.24, 23.27], [5.66, 10.29, 23.52], [5.81, 6.51, 23.71], [5.83, 4.4, 23.72], [4.08, 8.93, 23.79], [5.81, 2.37, 24.27], [4.13, 7.18, 24.96], [4.45, 4.49, 25.4], [4.07, 1.55, 25.13], [5.49, 11.28, 25.57], [6.0, 9.55, 37.89], [3.81, 9.55, 37.13], [4.89, 11.47, 36.42], [3.82, 9.54, 34.85], [4.9, 11.46, 34.05], [5.98, 9.54, 33.31], [4.92, 11.44, 31.75], [6.02, 9.5, 30.97], [3.81, 9.54, 30.28], [6.12, 9.51, 28.57], [3.89, 9.56, 28.06], [5.04, 11.34, 27.18], [6.0, 1.87, 37.89], [3.81, 1.87, 37.13], [4.89, 3.79, 36.42], [3.82, 1.87, 34.85], [4.9, 3.79, 34.05], [5.98, 1.87, 33.31], [4.9, 3.8, 31.73], [5.96, 1.86, 31.03], [3.82, 1.87, 30.13], [5.98, 1.82, 28.67], [3.87, 1.86, 27.76], [4.79, 3.94, 26.97], [2.73, 11.47, 37.89], [0.54, 11.47, 37.13], [1.62, 1.87, 36.42], [0.54, 11.46, 34.85], [1.63, 1.87, 34.05], [2.71, 11.46, 33.31], [1.63, 1.87, 31.74], [2.74, 11.49, 31.0], [0.54, 11.47, 30.35], [2.81, 11.48, 28.64], [0.6, 11.45, 28.16], [1.59, 1.86, 27.36], [6.0, 5.71, 37.89], [3.81, 5.71, 37.13], [4.89, 7.63, 36.42], [3.82, 5.71, 34.85], [4.9, 7.63, 34.05], [5.98, 5.71, 33.31], [4.9, 7.62, 31.73], [6.0, 5.74, 30.93], [3.77, 5.72, 30.25], [5.98, 5.71, 28.53], [3.73, 5.73, 28.02], [4.88, 7.66, 27.29], [2.73, 3.79, 37.89], [0.54, 3.79, 37.13], [1.62, 5.71, 36.42], [0.54, 3.79, 34.85], [1.63, 5.71, 34.05], [2.71, 3.79, 33.31], [1.63, 5.69, 31.72], [2.72, 3.76, 30.95], [0.5, 3.77, 30.25], [2.72, 3.77, 28.56], [0.44, 3.74, 28.02], [1.55, 5.48, 27.06], [2.73, 7.63, 37.89], [0.54, 7.63, 37.13], [1.62, 9.55, 36.42], [0.54, 7.62, 34.85], [1.63, 9.54, 34.05], [2.71, 7.62, 33.31], [1.65, 9.55, 31.75], [2.69, 7.63, 31.0], [0.55, 7.62, 30.08], [2.73, 7.67, 28.63], [0.63, 7.63, 27.66], [1.81, 9.76, 27.04]], "largest_force_eV_per_A": 0.014}, "notes_on_the_results": {"warnings": ["The Fermi level has reached r²SCAN's own conduction band, whose carriers hold it back, so the barriers are less sure. The edges are read just behind the relaxed atoms."]}, "run_times": ["structure search with the learned potential PET-MAD and D3 (184 atoms): 405 s on 16 vCPUs (AMD EPYC).", "r²SCAN+rVV10 potentials and edges of a bulk crystal in our DFT code (28 atoms): 10 s on 16 vCPUs (AMD EPYC).", "HSE06 band edges of a bulk crystal in our DFT code (28 atoms): 8 s on 60 vCPUs (AMD EPYC).", "r²SCAN+rVV10 relaxation of a slab in our DFT code, 7 runs (72 to 184 atoms): 75 to 799 s each on 16 vCPUs (AMD EPYC, Intel Xeon).", "r²SCAN+rVV10 single point of a slab in our DFT code, 3 runs (184 atoms): 299 to 432 s each on 60 vCPUs (AMD EPYC, Intel Xeon).", "r²SCAN+rVV10 single point of a slab in our DFT code, 4 runs (72 to 112 atoms): 97 to 201 s each on 16 vCPUs (AMD EPYC, Intel Xeon)."]}